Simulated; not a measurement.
{"reaction": "InH2(CH3) + BH3 → InH3 + BH2CH3", "what": "Exchange of ligands in the gas: CH3 on In changes places with H on the B of BH3.", "about": "One reaction of two uncharged molecules in the gas. The first is a precursor for atomic layer or chemical vapour deposition, a fragment of one or the product of its earlier exchanges, and the other a co-reactant, etchant, by-product or radical that it may meet. Such reactions run where doses overlap, and are only analogues of those on a surface. The reaction was listed by rule, so the same pair may react faster in another way, and its molecules may never have been made. Each is taken as a monomer, though some, such as BH3 and many of Al's, dimerise. Formulas show which atoms are joined, and no multiple bonds.", "method": {"program": "PySCF 2.15.1, in Gaussian basis sets with density fitting. Elements beyond Kr have scalar-relativistic core potentials, and lighter ones no relativity.", "search": "The learned potential OrbMol-v2 searched each molecule's shapes, conformers and spins. It sought the path from random guesses with the bonds half made, and by drawing the free molecules together, and followed each saddle down on both sides. Isomers of one complex are taken to interconvert freely.", "structures": "The lowest few forms of each molecule and the lowest path's saddles were relaxed in ωB97X-D3(BJ), in def2-TZVP with def2-SVP on C and H. So were that path's intermediates, and the reactants' complex and the deepest one where the potential binds them by over 34 kJ/mol, in one whole spin. That functional also gave the harmonic vibrations (by finite differences), the dipoles, the Mayer bond orders and the Hirshfeld charges, whose free atoms are spherical, spin-restricted Hartree–Fock ones.", "energies": "Single points on those structures in def2-TZVPD, with no counterpoise correction. ωB97M-V is the main method, and each molecule has the spin that is lowest in it. Open shells are unrestricted, and so is a singlet saddle, pair's complex or molecule with a partly filled d shell, where ωB97X-D3(BJ) finds that lower. Those states were tested for stability only in that functional, from which the others start. The d⁰ molecules of Cr, Ru and Os were tested too, unless a doubt says otherwise, but are taken as open shells only where all four functionals prefer that by 8 kJ/mol or more, since exact exchange favours it. Other singlet molecules are restricted and untested. r²SCAN has no exact exchange, and usually puts barriers too low. Spin–orbit coupling is left out, but for the levels of free O, OH and halogen atoms, which are from separate first-order PBE0 runs in our DFT code.", "CCSD(T)": "On restricted Hartree–Fock orbitals with a frozen core, in def2-TZVPP, plus MP2's change on going to def2-QZVPP. It isn't extrapolated to a complete basis. Transition metals' outer s and p shells, and the d shells of Ga to Br and In to I, are correlated in these valence bases with no counterpoise correction, which overbinds their saddles and complexes (by up to 26 kJ/mol, or 39%, in a few tests in MP2).", "thermal_terms": "Ideal gases at 1 bar, of rigid rotors with unscaled harmonic vibrations, each in one conformer. The entropy of modes under about 100 cm⁻¹ is damped by Grimme's formula. All the methods share these terms.", "rates": "Transition-state theory from the free reactants over each saddle, with Eckart's tunnelling. That is in series with their meeting, as hard spheres 5 Å across, and with the products' parting, by detailed balance with such a meeting (or for a single product, with its falling apart at kT/h). They're forward rates, in the limit of high pressure, with any complex in a steady state. An error of 10 kJ/mol changes one eightfold at 300 °C. The shared entropies' error can be tenfold too, and isn't in the spread."}, "known_errors": ["Against measurements on small molecules, ωB97M-V missed three of our five marks. Its reaction enthalpies are off by 7 kJ/mol on average (8%) in 27 cases with no transition metal, which passed, and by 20 (24%) in 14 with one, which missed. Its 16 rates of abstraction are off threefold on average, which passed. Its 12 other rates are off twentyfold, and their changes between like cases by 106%, which missed. The worst are its only two of transition metals: Ti(NMe2)4 with NH3 is ten million times too slow, for no known reason, and Fe(CO)4 with H2, which changes spin, 20,000 times too fast. Its 20 activation energies are off by 7 kJ/mol (42%), which missed. In that order CCSD(T), which lacks that Ti case, is off by 6%, 16%, elevenfold, eightfold and 21%. Four more cases have no calculated rate. Nearly all the rates are of silanes and germanes, and none is of Mo, W, Ru, Rh or Ir, nor of an exchange between centres, a silylation, an addition to an oxo or a transfer of O.", "In 47 random cases with a rate, most of them small, a separate search from other random starts gave one over ten times higher in 1 (2%), by 300,000 times, and over ten times lower in 2.", "DFT refines only the potential's lowest saddle for a stage, unless that fails. "], "molecules": {"InH2(CH3)": {"spin": "singlet", "reacting_bonds": ["In–C 2.14 Å, order 1.02"], "charges_e": ["In +0.50"], "dipole_D": 0.74, "symmetry_number": 2}, "BH3": {"spin": "singlet", "reacting_bonds": ["B–H 1.20 Å, order 0.98"], "charges_e": ["B +0.18"], "dipole_D": 0.0, "symmetry_number": 6}, "InH3": {"spin": "singlet", "reacting_bonds": ["In–H 1.72 Å, order 0.96"], "charges_e": ["In +0.45"], "dipole_D": 0.0, "symmetry_number": 6}, "BH2CH3": {"spin": "singlet", "reacting_bonds": ["B–C 1.56 Å, order 1.16"], "charges_e": ["B +0.18"], "dipole_D": 0.71, "symmetry_number": 1}}, "reaction_enthalpy_at_298_K_kJ_mol": {"ωB97M-V": -37.2, "PW6B95-D3(BJ)": -36.9, "PBE0-D3(BJ)": -39.5, "r²SCAN-D4": -39.8, "CCSD(T)": -27.6, "range": "12.2 kJ/mol, 34% of their mean size", "signs": "agree"}, "of_which_zero_point_kJ_mol": -0.6, "reaction_entropy_at_298_K_J_mol_K": -4.5, "ωB97M-V_reaction_free_energy_at_1_bar_kJ_mol": {"100 °C": -35.7, "200 °C": -35.6, "300 °C": -35.5, "400 °C": -35.5}, "paths": [{"whole_spin": "singlet", "tries": 64, "path": "The lowest found. A lower one may exist.", "stages": [{"no_barrier": "On the potential the free reactants can fall together into the products' complex with no barrier. ωB97X-D3(BJ) single points at 20 places on that approach, from +1 to -128 kJ/mol over those molecules in their lowest spins, show none over 4 kJ/mol, though one between two of them wouldn't show, and that functional and basis tend to bind more than ωB97M-V does."}], "lowest_complexes_found": [{"what": "the reactants' complex", "enthalpy_over_the_free_reactants_at_298_K_kJ_mol": {"ωB97M-V": -134.9, "PW6B95-D3(BJ)": -146.0, "PBE0-D3(BJ)": -152.6, "r²SCAN-D4": -153.1, "range": "18.2 kJ/mol, 12% of their mean size", "signs": "agree"}, "entropy_at_298_K_J_mol_K": -142.7, "parting": ["In–C 2.12 Å, order 1.08", "B–H 1.28 Å, order 0.63"], "forming": ["In–H 1.98 Å, order 0.32", "B–C 3.71 Å, order 0.00"], "other_bonds_between_the_two": ["In–B 2.40 Å, order 0.34", "H–B 1.28 Å, order 0.63"], "charge_on_the_first_reactants_atoms_e": 0.29}, {"what": "the products' complex", "enthalpy_over_the_free_reactants_at_298_K_kJ_mol": {"ωB97M-V": -135.8, "PW6B95-D3(BJ)": -145.3, "PBE0-D3(BJ)": -154.5, "r²SCAN-D4": -153.6, "range": "18.7 kJ/mol, 13% of their mean size", "signs": "agree"}, "entropy_at_298_K_J_mol_K": -155.8, "parting": ["In–C 3.48 Å, order 0.00", "B–H 3.47 Å, order 0.00"], "forming": ["In–H 1.70 Å, order 0.96", "B–C 1.60 Å, order 1.16"], "other_bonds_between_the_two": ["In–B 2.39 Å, order 0.34", "In–H 1.95 Å, order 0.35", "H–B 1.31 Å, order 0.60"], "charge_on_the_first_reactants_atoms_e": 0.29}]}], "rates": {"no_saddle": "The methods enter only by the reaction's free energy, so their agreement says nothing of the rate's error.", "°C": [100, 200, 300, 400], "log10_rate_constant_cm3_per_molecule_and_s": {"hard spheres": [-9.2, -9.2, -9.1, -9.1]}, "ωB97M-V_log10_chance_per_collision": [0.0, 0.0, 0.0, 0.0], "ωB97M-V_limited_at_300_°C_by": "the reactants' meeting, so this is only a ceiling, and the need to line up can make the real rate far lower"}, "run_times": ["search over shapes, conformers and spins, with the learned potential OrbMol-v2, 4 runs (4 to 7 atoms): 10 to 23 s each on 4 vCPUs (AMD EPYC, Intel Xeon).", "ωB97X-D3(BJ) relaxations and vibrations, and single points in four functionals, in PySCF, 4 runs (4 to 7 atoms): 14 to 70 s each on 4 vCPUs (AMD EPYC, Intel Xeon).", "search for a reaction's path, with the learned potential OrbMol-v2 (11 atoms): 261 s on 16 vCPUs (AMD EPYC).", "ωB97X-D3(BJ) single points along a path, in PySCF (11 atoms): 104 s on 4 vCPUs (Intel Xeon).", "ωB97X-D3(BJ) relaxation of a complex, its vibrations, and single points in four functionals, in PySCF, 2 runs (11 atoms): 243 to 254 s each on 4 vCPUs (AMD EPYC, Intel Xeon).", "CCSD(T) in a triple-zeta basis, and MP2 in that and a quadruple-zeta one, in PySCF, 4 runs (4 to 7 atoms): 5 to 47 s each on 4 vCPUs (AMD EPYC)."]}